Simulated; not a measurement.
{"formula": "Ag(PF6)2", "space_group": "P-1", "property": "effective masses", "method": {"name": "r²SCAN+rVV10 without spin–orbit coupling or phonons, as the bare bands' conductivity masses, averaged over each edge's carriers at 300 K", "program": "The DFT code and BoltzTraP2 26.3.1"}, "notes": ["A carrier's mass is the harmonic mean over directions.", "The distance to the next band is the least at one k-point, among the states within 0.1 eV of the edge.", "A density-of-states mass is that of one band with both spins which would hold as many carriers.", "The moments are held in their order, which a real crystal may have lost at 300 K. Another order, even of nearly the same energy, can halve or double a heavy mass.", "Values are capped at 50 mₑ. A heavier mass is only rough, and the interpolation's noise can make it far too light.", "Coordinates of k are in the reciprocal axes of the conventional cell.", "The remaining notes are on the crystal's structure and ground state.", "Without a U, the gap in r²SCAN+rVV10 of a compound with moments on an open d shell can be several times too narrow.", "r²SCAN+rVV10 can choose the wrong magnetic order, or give one to a crystal that really has none."], "caution": "Some of these results are doubtful; see the notes after them.", "values": {"electron_mass_mₑ": 31, "electron_masses_by_direction_mₑ": {"at 5° from b": 14, "at 18° from [10−1]": "over 50", "at 12° from [1−11]": "over 50"}, "electron_mass_within_layers_mₑ": 23, "electron_density_of_states_mass_mₑ": 12, "effective_density_of_conduction_states_at_300_K_per_cm3": 1.1e+21, "conduction_bottom_at": "zone-boundary point k = (0.5, 0.5, 0)", "distance_to_the_next_conduction_band_of_its_spin_eV": "over 5", "distance_to_the_conduction_bottom_of_the_other_spin_eV": "over 5", "hole_mass_mₑ": 13, "hole_masses_by_direction_mₑ": {"at 10° from the normal to the bc plane": 5.8, "at 13° from the normal to the ac plane": 30, "at 2° from c": "over 50"}, "hole_mass_within_layers_mₑ": 9.7, "hole_density_of_states_mass_mₑ": 8.9, "effective_density_of_valence_states_at_300_K_per_cm3": 6.7e+20, "valence_top_at": "zone-boundary point k = (0.5, 0, −0.5)", "distance_to_the_next_valence_band_of_its_spin_eV": 0.51, "distance_to_the_valence_top_of_the_other_spin_eV": 0.14}, "structure": {"cell": {"a": 4.921, "b": 4.998, "c": 8.105, "alpha": 75.05, "beta": 88.1, "gamma": 67.13}, "sites": [["Ag", "1a", 0, 0, 0], ["P", "2i", 0.2488, 0.5224, 0.735], ["F", "2i", 0.0923, 0.285, 0.2617], ["F", "2i", 0.1933, 0.3042, 0.6453], ["F", "2i", 0.2272, 0.2902, 0.9327], ["F", "2i", 0.2858, 0.7424, 0.5701], ["F", "2i", 0.314, 0.7239, 0.8593], ["F", "2i", 0.4019, 0.6772, 0.2344]], "relaxed_in": "r²SCAN+rVV10", "starting_structure": "a guess, made by putting other elements into another crystal's structure, and relaxing or resizing it with learned potentials"}, "ground_state": {"method": "r²SCAN+rVV10", "program": "dft", "energy_above_hull_meV_per_atom": 18, "magnetic_order": "ferromagnetic", "kind_of_order_is_decided_in_this_method": false}, "notes_on_the_results": {"notes": ["Electrons, whose edge lies at the zone-boundary point k = (0.5, 0.5, 0): 13.6 mₑ at 5° from b, 57 at 18° from [10−1] and 210 at 12° from [1−11], with a harmonic mean of 31.2. Within the layers the mass runs from 13.6 mₑ at 4° from b to 79 at 6° from the normal to the bc plane, with a harmonic mean of 23.2, or 21.4 with the heavier counted as 50. Their density-of-states mass, that of one band with both spins which would hold as many carriers as all their valleys do, is 12.1 mₑ. At the edge's own wavevector, the next band of its spin lies 7.19 eV higher. Among the states within 0.1 eV of the edge, that vertical distance falls to about 5.44 eV. The other spin's edge lies about 5.29 eV higher.", "Holes, whose edge lies at the zone-boundary point k = (0.5, 0, −0.5): 5.76 mₑ at 10° from the normal to the bc plane, 29.9 at 13° from the normal to the ac plane and 64 at 2° from c, with a harmonic mean of 13.5. Within the layers the mass runs from 5.78 mₑ at 11° from the normal to the bc plane to 30.9 at 10° from b, with a harmonic mean of 9.74. Their density-of-states mass, that of one band with both spins which would hold as many carriers as all their valleys do, is 8.93 mₑ. At the edge's own wavevector, the next band of its spin lies 0.63 eV lower. Among the states within 0.1 eV of the edge, that vertical distance falls to about 0.51 eV. The other spin's edge lies about 0.14 eV lower.", "The gap of these bands, 1.14 eV, is well under HSE06's, 2.92, so their edges may be other states than the real ones, or have other shapes.", "The remaining notes are on the crystal's structure and ground state.", "The magnetic order is undecided, since the lowest states are too close to rank with confidence."], "on_the_method": {"known_error": "We have no test on magnets or on bands as narrow as its electrons' and holes', whose masses depend strongly on the functional, and whose real carriers often hop as small polarons."}}, "run_times": {"this_property": ["r²SCAN+rVV10 single point with band energies, 5 runs (15 atoms, 224 k-points, spin-polarised): from 14 s (bands at 1 k-point) to 34 s (bands at 320 k-points) on 16 vCPUs (AMD EPYC), summing to 2.0 min.", "BoltzTraP2, band interpolation and Boltzmann transport (15 atoms, 4 bands, 320 irreducible k-points): 4 s on 4 vCPUs (AMD EPYC).", "Together these used 32 vCPU-minutes."]}}